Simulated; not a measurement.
{"reaction": "CuI + N2O → CuOI + N2", "what": "Oxidation in the gas: N2O gives its O to the metal.", "about": "One reaction of two uncharged molecules in the gas. The first is a precursor for atomic layer or chemical vapour deposition, a fragment of one or the product of its earlier exchanges, and the other a co-reactant, etchant, by-product or radical that it may meet. Such reactions run where doses overlap, and are only analogues of those on a surface. The reaction was listed by rule, so the same pair may react faster in another way, and its molecules may never have been made. Each is taken as a monomer, though some, such as BH3 and many of Al's, dimerise. Formulas show which atoms are joined, and no multiple bonds.", "method": {"program": "PySCF 2.15.1, in Gaussian basis sets with density fitting. Elements beyond Kr have scalar-relativistic core potentials, and lighter ones no relativity.", "search": "The learned potential OrbMol-v2 searched each molecule's shapes, conformers and spins. It sought the path from random guesses with the bonds half made, and by drawing the free molecules together, and followed each saddle down on both sides. Isomers of one complex are taken to interconvert freely.", "structures": "The lowest few forms of each molecule and the lowest path's saddles were relaxed in ωB97X-D3(BJ), in def2-TZVP with def2-SVP on C and H. So were that path's intermediates, and the reactants' complex and the deepest one where the potential binds them by over 34 kJ/mol, in one whole spin. That functional also gave the harmonic vibrations (by finite differences), the dipoles, the Mayer bond orders and the Hirshfeld charges, whose free atoms are spherical, spin-restricted Hartree–Fock ones.", "energies": "Single points on those structures in def2-TZVPD, with no counterpoise correction. ωB97M-V is the main method, and each molecule has the spin that is lowest in it. Open shells are unrestricted, and so is a singlet saddle, pair's complex or molecule with a partly filled d shell, where ωB97X-D3(BJ) finds that lower. Those states were tested for stability only in that functional, from which the others start. The d⁰ molecules of Cr, Ru and Os were tested too, unless a doubt says otherwise, but are taken as open shells only where all four functionals prefer that by 8 kJ/mol or more, since exact exchange favours it. Other singlet molecules are restricted and untested. r²SCAN has no exact exchange, and usually puts barriers too low. Spin–orbit coupling is left out, but for the levels of free O, OH and halogen atoms, which are from separate first-order PBE0 runs in our DFT code.", "CCSD(T)": "On restricted Hartree–Fock orbitals with a frozen core, in def2-TZVPP, plus MP2's change on going to def2-QZVPP. It isn't extrapolated to a complete basis. Transition metals' outer s and p shells, and the d shells of Ga to Br and In to I, are correlated in these valence bases with no counterpoise correction, which overbinds their saddles and complexes (by up to 26 kJ/mol, or 39%, in a few tests in MP2).", "thermal_terms": "Ideal gases at 1 bar, of rigid rotors with unscaled harmonic vibrations, each in one conformer. The entropy of modes under about 100 cm⁻¹ is damped by Grimme's formula. All the methods share these terms.", "rates": "Transition-state theory from the free reactants over each saddle, with Eckart's tunnelling. That is in series with their meeting, as hard spheres 5 Å across, and with the products' parting, by detailed balance with such a meeting (or for a single product, with its falling apart at kT/h). They're forward rates, in the limit of high pressure, with any complex in a steady state. An error of 10 kJ/mol changes one eightfold at 300 °C. The shared entropies' error can be tenfold too, and isn't in the spread."}, "known_errors": ["Against measurements on small molecules, ωB97M-V missed three of our five marks. Its reaction enthalpies are off by 7 kJ/mol on average (8%) in 27 cases with no transition metal, which passed, and by 20 (24%) in 14 with one, which missed. Its 16 rates of abstraction are off threefold on average, which passed. Its 12 other rates are off twentyfold, and their changes between like cases by 106%, which missed. The worst are its only two of transition metals: Ti(NMe2)4 with NH3 is ten million times too slow, for no known reason, and Fe(CO)4 with H2, which changes spin, 20,000 times too fast. Its 20 activation energies are off by 7 kJ/mol (42%), which missed. In that order CCSD(T), which lacks that Ti case, is off by 6%, 16%, elevenfold, eightfold and 21%. Four more cases have no calculated rate. Nearly all the rates are of silanes and germanes, and none is of Mo, W, Ru, Rh or Ir, nor of an exchange between centres, a silylation, an addition to an oxo or a transfer of O.", "In 47 random cases with a rate, most of them small, a separate search from other random starts gave one over ten times higher in 1 (2%), by 300,000 times, and over ten times lower in 2.", "DFT refines only the potential's lowest saddle for a stage, unless that fails. "], "molecules": {"CuI": {"spin": "singlet", "charges_e": ["Cu +0.36"], "dipole_D": 5.15, "symmetry_number": 1}, "N2O": {"spin": "singlet", "reacting_bonds": ["N–O 1.18 Å, order 1.74"], "charges_e": ["N +0.22"], "dipole_D": 0.16, "symmetry_number": 1}, "CuOI": {"spin": "triplet", "other_spins_over_it_kJ_mol": {"singlet, as one determinant that mixes spins (⟨S²⟩ is 1.01 in ωB97M-V), so the pure spin's gap can be twice this": {"ωB97M-V": 36.1, "PW6B95-D3(BJ)": 35.6, "PBE0-D3(BJ)": 33.2, "r²SCAN-D4": 35.7}}, "reacting_bonds": ["Cu–O 1.71 Å, order 1.22"], "charges_e": ["Cu +0.46"], "dipole_D": 1.55, "symmetry_number": 1}, "N2": {"spin": "singlet", "dipole_D": 0.0, "symmetry_number": 2}}, "reaction_enthalpy_at_298_K_kJ_mol": {"ωB97M-V": -5.3, "PW6B95-D3(BJ)": -0.2, "PBE0-D3(BJ)": 7.9, "r²SCAN-D4": -53.6, "CCSD(T)": -28.6, "range": "61.5 kJ/mol, 322% of their mean size", "signs": "differ"}, "of_which_zero_point_kJ_mol": -10.0, "reaction_entropy_at_298_K_J_mol_K": 14.8, "ωB97M-V_reaction_free_energy_at_1_bar_kJ_mol": {"100 °C": -10.6, "200 °C": -11.8, "300 °C": -13.2, "400 °C": -14.5}, "paths": [{"whole_spin": "singlet", "tries": 560, "path": "The lowest found. A lower one may exist.", "stages": [{"saddle_between": "the reactants' complex and the products' complex, by descents in DFT", "imaginary_mode_cm-1": "714i", "enthalpy_over_the_free_reactants_at_298_K_kJ_mol": {"ωB97M-V": 111.8, "PW6B95-D3(BJ)": 116.0, "PBE0-D3(BJ)": 115.6, "r²SCAN-D4": 54.1, "range": "61.9 kJ/mol, 62% of their mean size", "signs": "agree"}, "of_which_zero_point_kJ_mol": -7.2, "entropy_at_298_K_J_mol_K": -120.8, "parting": ["N–O 1.66 Å, order 0.42"], "forming": ["Cu–O 1.82 Å, order 0.87"], "other_bonds_between_the_two": ["Cu–N 2.02 Å, order 0.40"], "charge_on_the_first_reactants_atoms_e": 0.17, "spin_on_them": -0.54, "structure_Å": "Cu 0.00 0.00 0.00; I -0.89 -1.36 -1.75; N 2.19 -0.74 2.06; N 1.41 -0.30 1.42; O 0.59 1.14 1.29"}], "lowest_complexes_found": [{"what": "the reactants' complex", "enthalpy_over_the_free_reactants_at_298_K_kJ_mol": {"ωB97M-V": -73.2, "PW6B95-D3(BJ)": -76.2, "PBE0-D3(BJ)": -84.7, "r²SCAN-D4": -111.7, "range": "38.5 kJ/mol, 45% of their mean size", "signs": "agree"}, "entropy_at_298_K_J_mol_K": -138.2, "parting": ["N–O 1.17 Å, order 1.89"], "forming": ["Cu–O 4.19 Å, order 0.00"], "other_bonds_between_the_two": ["Cu–N 1.91 Å, order 0.35"], "charge_on_the_first_reactants_atoms_e": -0.11}]}, {"whole_spin": "triplet", "tries": 752, "path": "The lowest found. A lower one may exist.", "stages": [{"saddle_between": "the reactants' complex and an intermediate with both the old and the new bonds, by descents in DFT", "imaginary_mode_cm-1": "175i", "enthalpy_over_the_free_reactants_at_298_K_kJ_mol": {"ωB97M-V": 195.0, "PW6B95-D3(BJ)": 183.4, "PBE0-D3(BJ)": 166.9, "r²SCAN-D4": 114.4, "CCSD(T)": 200.5, "range": "86.1 kJ/mol, 50% of their mean size", "signs": "agree"}, "of_which_zero_point_kJ_mol": -3.8, "entropy_at_298_K_J_mol_K": -122.5, "parting": ["N–O 1.24 Å, order 1.49"], "forming": ["Cu–O 2.68 Å, order 0.21"], "other_bonds_between_the_two": ["Cu–N 1.87 Å, order 0.83"], "charge_on_the_first_reactants_atoms_e": 0.17, "spin_on_them": 0.6, "structure_Å": "Cu 0.00 0.00 0.00; I -0.34 1.22 -2.04; N 0.24 -0.92 1.61; N -0.44 -0.38 2.45; O -1.17 0.61 2.33"}, {"saddle_between": "an intermediate with both the old and the new bonds and the products' complex, by descents in DFT", "imaginary_mode_cm-1": "630i", "enthalpy_over_the_free_reactants_at_298_K_kJ_mol": {"ωB97M-V": 150.3, "PW6B95-D3(BJ)": 149.6, "PBE0-D3(BJ)": 146.4, "r²SCAN-D4": 90.8, "CCSD(T)": 142.3, "range": "59.5 kJ/mol, 44% of their mean size", "signs": "agree"}, "of_which_zero_point_kJ_mol": -9.9, "entropy_at_298_K_J_mol_K": -108.2, "parting": ["N–O 1.55 Å, order 0.72"], "forming": ["Cu–O 1.84 Å, order 0.78"], "other_bonds_between_the_two": ["Cu–N 2.32 Å, order 0.22"], "charge_on_the_first_reactants_atoms_e": 0.32, "spin_on_them": 0.84, "structure_Å": "Cu 0.00 0.00 0.00; I 0.15 0.16 -2.36; N -0.51 0.72 2.14; N -0.10 -0.30 2.45; O 0.41 -1.22 1.32"}]}], "rates": {"whole_spin": "singlet", "°C": [100, 200, 300, 400], "log10_rate_constant_cm3_per_molecule_and_s": {"ωB97M-V": [-28.3, -24.8, -22.6, -21.0], "PW6B95-D3(BJ)": [-28.9, -25.3, -23.0, -21.3], "PBE0-D3(BJ)": [-28.8, -25.3, -22.9, -21.3], "r²SCAN-D4": [-20.2, -18.5, -17.3, -16.5], "range": [8.7, 6.8, 5.7, 4.8]}, "ωB97M-V_log10_chance_per_collision": [-18.8, -15.5, -13.2, -11.6], "ωB97M-V_limited_at_300_°C_by": "a saddle", "ωB97M-V_tunnelling_factor_at_the_highest_saddle": [1.4, 1.2, 1.2, 1.1]}, "doubts": ["N2O's saddles are easily missed. In 49 such reactions of carbonyls, half as many tries again raised three rates (6%) by two to six powers of ten, so a far faster path may exist.", "Some of these results are doubtful; see the notes after them."], "notes_on_the_results": {"doubts": ["CCSD(T) is unsure for CuOI, whose T1 diagnostic is 0.072.", "The singlet saddle mixes spins (⟨S²⟩ is 0.51 in ωB97M-V, for 0), so one determinant describes it poorly, and nothing was projected out.", "DFT didn't confirm the potential's lowest saddle for a stage of the singlet path, so the one given is from its next, which was up to 39 kJ/mol higher.", "CCSD(T) is unsure for the triplet saddle, whose T1 diagnostic is 0.052.", "CCSD(T) is unsure for the triplet saddle, whose T1 diagnostic is 0.048.", "The rate is the singlet path's, which the products in their lowest spins can reach only by a change of spin. That crossing wasn't calculated, and can make it far slower, unless they can first form in that spin at little cost."]}, "run_times": ["search over shapes, conformers and spins, with the learned potential OrbMol-v2, 4 runs (2 to 3 atoms): 12 to 19 s each on 4 vCPUs (AMD EPYC, Intel Xeon).", "ωB97X-D3(BJ) relaxations and vibrations, and single points in four functionals, in PySCF, 2 runs (2 to 3 atoms): 67 to 573 s each on 16 vCPUs (AMD EPYC).", "ωB97X-D3(BJ) relaxations and vibrations, and single points in four functionals, in PySCF, 2 runs (2 to 3 atoms): 9 to 39 s each on 4 vCPUs (AMD EPYC).", "search for a reaction's path, with the learned potential OrbMol-v2, 6 runs (5 atoms): 127 to 201 s each on 16 vCPUs (AMD EPYC, Intel Xeon).", "ωB97X-D3(BJ) saddle search and vibrations, and single points in four functionals, in PySCF, 3 runs (5 atoms): 855 to 5,766 s each on 8 vCPUs (AMD EPYC).", "ωB97X-D3(BJ) relaxation of a complex, its vibrations, and single points in four functionals, in PySCF (5 atoms): 349 s on 8 vCPUs (AMD EPYC).", "CCSD(T) in a triple-zeta basis, and MP2 in that and a quadruple-zeta one, in PySCF, 2 runs (5 atoms): 2,487 to 3,672 s each on 16 vCPUs (AMD EPYC).", "CCSD(T) in a triple-zeta basis, and MP2 in that and a quadruple-zeta one, in PySCF, 3 runs (2 to 3 atoms): 11 to 81 s each on 4 vCPUs (AMD EPYC).", "CCSD(T) in a triple-zeta basis, and MP2 in that and a quadruple-zeta one, in PySCF (3 atoms): 574 s on 8 vCPUs (AMD EPYC)."]}